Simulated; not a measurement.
{"property": "segregation of a dopant, solute or vacancy to a planar fault", "host": "Ta", "host_structure": "bcc", "fault": "coherent twin boundary on (1 1 2)", "guest": "Mg on a site of Ta", "series": ["Guests on sites of Ta at the coherent twin boundary on (1 1 2) in bcc Ta"], "definition": "A segregation energy is that of the cell with the guest at a site, less that with it at the reference, 8.8 Å from the fault's middle. A negative one means that the fault binds the guest. The crystal is mirrored across the boundary. As the clean fault relaxed, its two sides moved 0.5 Å sideways from the ideal structure's.", "method": "r²SCAN, with plane waves and PAW, in a fixed periodic cell of 156 sites, in which the faults lie 18 Å apart and the guest 9.3 Å from its images. The learned potential PET-MAD, which knows no charge, relaxed 15 starts, with the guest or its neighbours pushed off each site. r²SCAN relaxed every atom, from each ideal site, keeping each start's symmetry, with each grain's centre held sideways. The plane waves faded out smoothly about a cutoff of 330 eV, with Gaussian smearing of 0.2 eV, and energies are taken to zero width. It was relaxed on 4×4×1 k-points, and its energy is on 7×6×2 (generalised). The DFT code's search for lower electronic states ran on each final structure, on the coarser mesh, and included magnetic ones. PBEsol and RPBE repeated the main sites as single points on r²SCAN's structures, at 300 and 300 eV. The structures were scaled by 0.993 for PBEsol and 1.010 for RPBE, which brings the pure host to that functional's own volume. There is no spin–orbit coupling, and no vibration or temperature. Neighbours are listed out to 3.49 Å, or to 1.22 times the nearest one's distance if that is more.", "known_errors": "These segregation energies haven't been checked against measurements. Wider or longer cells, or denser k-meshes, moved the energies of ten substitutional solutes in nonmagnetic elemental metals by 0.005 eV (5%) on average, and at most by 0.02. Larger cells weren't tried in compounds. A search with three times the starts and no symmetry changed one of 13 cases drawn at random, none of them an interstitial, by over 0.01 eV. That was Ni in TiN, by 0.06, which can leave its site in several directions. A metal's expansion is an estimate, corrected by the finer mesh's stress and a guessed stiffness, and can differ by 0.05 Å from its relaxed structure's.", "doubts": ["Some of these results are doubtful; see the notes after them."], "segregation_energy_on_the_site_nearest_the_fault's_middle_eV": {"r2SCAN": -0.08, "PBEsol": -0.116, "RPBE": -0.086}, "agreement": "The methods agree on the sign. They span 0.036, or 38% of their mean size.", "sites": [{"height_ang": -0.67, "segregation_energy_eV": {"r2SCAN": -0.08, "PBEsol": -0.116, "RPBE": -0.086}, "r2SCAN": {"without_the_guest": {"neighbours_ang": "1 Ta at 2.810, 2 Ta at 2.856, 2 Ta at 2.862, 1 Ta at 2.909, 4 Ta at 3.054, 1 Ta at 3.258, 2 Ta at 3.385", "bader_charge_e": 0.02}, "neighbours_ang": "1 Ta at 2.893, 1 Ta at 2.899, 2 Ta at 2.908, 1 Ta at 2.920, 1 Ta at 2.937, 2 Ta at 3.066, 2 Ta at 3.091, 1 Ta at 3.230, 2 Ta at 3.367", "move_off_the_site_ang": 0.04, "bader_charge_e": 1.53, "segregation_on_the_coarser_mesh_eV": -0.067}}, {"height_ang": -2.08, "segregation_energy_eV": {"r2SCAN": -0.01, "PBEsol": -0.02, "RPBE": -0.013}, "r2SCAN": {"without_the_guest": {"neighbours_ang": "1 Ta at 2.810, 1 Ta at 2.824, 2 Ta at 2.843, 2 Ta at 2.856, 2 Ta at 2.862, 1 Ta at 3.281, 2 Ta at 3.289, 2 Ta at 3.385", "bader_charge_e": -0.04}, "neighbours_ang": "4 Ta at 2.883, 2 Ta at 2.904, 2 Ta at 2.914, 1 Ta at 3.244, 2 Ta at 3.285, 2 Ta at 3.399", "move_off_the_site_ang": 0.05, "bader_charge_e": 1.52, "segregation_on_the_coarser_mesh_eV": 0.009}}, {"height_ang": -3.38, "segregation_energy_eV": {"r2SCAN": 0.067}, "r2SCAN": {"without_the_guest": {"neighbours_ang": "2 Ta at 2.843, 3 Ta at 2.862, 2 Ta at 2.868, 1 Ta at 2.909, 1 Ta at 3.258, 2 Ta at 3.289, 2 Ta at 3.301, 1 Ta at 3.318", "bader_charge_e": 0.02}, "neighbours_ang": "3 Ta at 2.899, 3 Ta at 2.924, 1 Ta at 2.938, 1 Ta at 2.966, 3 Ta at 3.260, 3 Ta at 3.327", "move_off_the_site_ang": 0.02, "bader_charge_e": 1.54, "segregation_on_the_coarser_mesh_eV": 0.08}}, {"height_ang": -7.44, "segregation_energy_eV": {"r2SCAN": -0.03}, "r2SCAN": {"without_the_guest": {"neighbours_ang": "7 Ta at 2.862, 1 Ta at 2.866, 3 Ta at 3.302, 3 Ta at 3.309", "bader_charge_e": 0.0}, "neighbours_ang": "7 Ta at 2.925, 1 Ta at 2.927, 3 Ta at 3.308, 3 Ta at 3.316", "move_off_the_site_ang": 0.0, "bader_charge_e": 1.53, "segregation_on_the_coarser_mesh_eV": -0.025}}, {"height_ang": -8.79, "role": "the reference", "stands_at_eV": 0.0, "r2SCAN": {"without_the_guest": {"neighbours_ang": "8 Ta at 2.862, 6 Ta at 3.307", "bader_charge_e": 0.0}, "neighbours_ang": "8 Ta at 2.924, 2 Ta at 3.309, 4 Ta at 3.314", "move_off_the_site_ang": 0.0, "bader_charge_e": 1.53}}], "relaxation_volume_at_the_reference_from_the_cell's_pressure_r2SCAN_ang3": 1.4, "clean_fault_r2SCAN": {"energy_mJ_per_m2": 255, "expansion_along_the_normal_ang": 0.04, "volume_for_each_site_ang3": 18.09}, "perfect_crystal_r2SCAN": {"space_group": "Im-3m (229)", "unstrained_cell_to_which_the_indices_refer": {"a_ang": 3.305, "b_ang": 3.305, "c_ang": 3.305, "alpha": 90.0, "beta": 90.0, "gamma": 90.0}, "bulk_modulus_at_fixed_shape_and_sites_GPa": 200}, "structures_r2SCAN": {"about": "The atoms are those nearest the guest, in Å from it, with z along the fault's normal.", "cell_ang": [[0.0, -9.348, 0.0], [8.587, 4.674, 0.0], [0.0, 0.0, 35.15]], "at_a_height_of_-0.67_ang": ["Mg 0.000 0.000 0.000", "Ta -0.564 0.000 2.837", "Ta -2.898 0.000 0.030", "Ta 0.887 -2.387 -1.405", "Ta 0.887 2.387 -1.405", "Ta 2.919 0.000 0.077", "Ta -1.060 0.000 -2.739", "Ta -1.433 2.322 1.397", "Ta -1.433 -2.322 1.397", "Ta 1.465 -2.345 1.382", "Ta 1.465 2.345 1.382", "Ta 1.831 0.000 -2.661", "Ta -1.993 2.346 -1.365", "Ta -1.993 -2.346 -1.365", "Ta 2.314 0.000 2.817", "Ta -3.416 0.000 2.784", "Ta 3.725 -2.336 -1.349", "Ta 3.725 2.336 -1.349", "Ta -0.082 -2.342 -4.035", "Ta -0.082 2.342 -4.035", "Ta 0.004 4.674 0.045", "Ta -3.893 0.000 -2.675", "Ta 0.383 -2.333 4.092", "Ta 0.383 2.333 4.092", "Ta -4.279 2.332 1.399", "Ta -4.279 -2.332 1.399"], "at_the_reference": ["Mg 0.000 0.000 0.000", "Ta 0.975 -2.386 -1.381", "Ta 2.924 0.000 0.001", "Ta -0.975 2.386 1.381", "Ta 0.975 2.386 -1.381", "Ta -2.924 0.000 -0.001", "Ta -0.975 -2.386 1.381", "Ta 0.971 0.000 2.759", "Ta -0.971 0.000 -2.759", "Ta 1.910 0.000 -2.702", "Ta -1.910 0.000 2.702", "Ta 1.918 -2.339 1.354", "Ta -1.918 2.339 -1.354", "Ta 1.918 2.339 1.354", "Ta -1.918 -2.339 -1.354", "Ta 3.812 0.000 2.698", "Ta -3.812 0.000 -2.698", "Ta 0.000 -4.674 0.000", "Ta -3.818 2.342 1.344", "Ta 3.818 -2.342 -1.344", "Ta -3.818 -2.342 1.344", "Ta 3.818 2.342 -1.344", "Ta 0.005 -2.341 4.051", "Ta -0.005 -2.341 -4.051", "Ta 0.005 2.341 4.051", "Ta -0.005 2.341 -4.051"]}, "notes_on_the_results": {"doubts": ["The two farthest sites differ by 0.030 eV, or 38% of the largest energy near the fault, so the reference is that uncertain."]}, "run_times": ["r²SCAN relaxation of the perfect crystal, in the DFT code (1 atoms): 18 s on 8 vCPUs (AMD EPYC).", "a search of a boundary's structures on the learned potential PET-MAD (26 atoms): 58 s on 16 vCPUs (AMD EPYC).", "r²SCAN relaxation of a fault, with single points of it and of the perfect crystal, in the DFT code, in which at least one calculation stopped for want of memory (26 atoms): 2,275 s on 16 vCPUs (AMD EPYC).", "a search of a guest's sites and forms on the learned potential PET-MAD (156 atoms): 28 s on 16 vCPUs (Intel Xeon).", "r²SCAN runs of the wide cell without a guest, in the DFT code, 2 runs (156 atoms): 343 to 1,662 s each on 16 vCPUs (AMD EPYC).", "r²SCAN relaxation and single point of a guest at one site, in the DFT code, 5 runs (156 atoms): 2,871 to 4,267 s each on 32 vCPUs (AMD EPYC 9755, Intel Xeon).", "PBEsol search for the perfect crystal's volume, in the DFT code (1 atoms): 7 s on 8 vCPUs (AMD EPYC).", "PBEsol single points on r²SCAN's structures, in the DFT code, 3 runs (156 atoms): 1,787 to 6,174 s each on 16 vCPUs (Intel Xeon, Intel Xeon 6975P-C).", "RPBE search for the perfect crystal's volume, in the DFT code (1 atoms): 6 s on 8 vCPUs (AMD EPYC).", "RPBE single points on r²SCAN's structures, in the DFT code, 3 runs (156 atoms): 1,811 to 2,725 s each on 16 vCPUs (Intel Xeon, Intel Xeon 6975P-C)."]}